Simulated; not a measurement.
{"formula": "La3InSn4", "space_group": "Fmm2", "property": "orbital make-up of the electronic states", "method": {"name": "r²SCAN, with Löwdin's projections of the states", "program": "our DFT code", "known_error": "In our tests on 61 crystals, our DFT code and VASP agreed within 0.05 eV on a centre and 1 point on a share nine times in ten, but another choice of orbitals often changes a share by 10 to 60% of itself, and typically moves a centre by 0.1 eV, or by 0.3 for an early metal's d and 0.7 for a metal's p."}, "notes": ["Our DFT code projects the states on free atoms' orbitals, made orthogonal by Löwdin's method, and our own script averages over energy, so counts and shares are approximate.", "A shell's centre is the mean energy of the middle 80% of its filled states, over all its element's atoms, and its marks are the means around their 10% and 90% points. Its count includes its share of the bonds, so a formally empty shell has one too.", "Energies are from the Fermi level, and states are counted down to −12 eV, or −17 for La 5d, In 5s, In 5p, Sn 5s and Sn 5p. A shell may have gaps between its marks, so its centre is a mean and needn't be a level. Weight in a distant band can pull a mark far out, and the centre too.", "Densities of states are of both spins, and are converged to about 5%, except beside narrow peaks and in dips. Those at the Fermi level are averaged over about 0.1 eV, so beside a steep edge they take in its tail.", "The rest of the states lies in shells that aren't named, such as most elements' outer s, or in no orbital, as between the atoms. Most metals' empty p shells aren't projected on, so their neighbours' counts and shares take in part of that weight.", "The d shell of La is wide enough to take in part of the neighbours' states, so its weight in the filled states and at the Fermi level can be too high.", "The f shell of La is empty in the free atom, so its count is mixed in from other states, and its weight in the filled states and at the Fermi level depends much on the projection.", "These states are calculated without spin–orbit coupling, which would split In 5p and Sn 5p."], "structure": {"cell": {"a": 12.378, "b": 12.411, "c": 12.356}, "sites": [["La", "8b", 0.25, 0.25, 0], ["La", "8c", 0, 0.1603, 0.2454], ["La", "8d", 0.1618, 0, 0.7429], ["In", "8c", 0, 0.1416, 0.9243], ["Sn", "8b", 0.25, 0.25, 0.2503], ["Sn", "8c", 0, 0.1465, 0.5599], ["Sn", "8d", 0.1421, 0, 0.4296], ["Sn", "8d", 0.1441, 0, 0.0551]], "relaxed_in": "r²SCAN", "starting_structure": "a guess, made by putting other elements into another crystal's structure, and relaxing or resizing it with learned potentials"}, "values": {"filled_shells": {"La 5d": {"electrons_per_atom": 2.2, "centre_eV": -2.26, "lower_mark_eV": -6.6, "upper_mark_eV": -0.6}, "La 4f": {"electrons_per_atom": 0.2, "centre_eV": -1.26, "lower_mark_eV": -4.2, "upper_mark_eV": -0.3}, "In 5s": {"electrons_per_atom": 1.2, "centre_eV": -5.49, "lower_mark_eV": -8.6, "upper_mark_eV": -2.4}, "In 5p": {"electrons_per_atom": 1.9, "centre_eV": -2.67, "lower_mark_eV": -7.7, "upper_mark_eV": -0.8}, "Sn 5s": {"electrons_per_atom": 1.4, "centre_eV": -7.3, "lower_mark_eV": -9.5, "upper_mark_eV": -4.5}, "Sn 5p": {"electrons_per_atom": 2.6, "centre_eV": -2.33, "lower_mark_eV": -5.5, "upper_mark_eV": -0.8}}, "states_at_the_fermi_level_per_eV_per_atom": 0.17, "mean_states_per_eV_per_atom_in_ranges_from_the_fermi_level": {"−1.5 to 0 eV": 0.51, "−0.3 to 0 eV": 0.19, "0 to 0.3 eV": 0.36, "0 to 1.5 eV": 0.79}, "shares_at_the_fermi_level_percent": {"Sn 5p": 38, "La 5d": 37, "La 4f": 11, "In 5p": 5, "Sn 5s": 4, "In 5s": 1, "the rest": 4}, "states_at_the_fermi_level_per_eV_per_atom_of_its_element": {"La 5d": 0.17, "La 4f": 0.048, "In 5s": 0.018, "In 5p": 0.073, "Sn 5s": 0.013, "Sn 5p": 0.13}}, "ground_state": {"method": "r²SCAN", "program": "our DFT code", "energy_above_hull_meV_per_atom": 0, "magnetic_order": "none"}, "notes_on_the_results": {"notes": ["Within 1.5 eV of the Fermi level the density of states, per eV and atom and averaged over about 0.1 eV, is highest (1.70) at the upper end of that range. Within 1.5 eV of the Fermi level it is lowest (0.15) at −0.10 eV."]}, "run_times": {"this_property": ["Our DFT code, r²SCAN single point with density of states (16 atoms, 6×6×6 k-mesh, 11×11×11 k-mesh for the density of states): 3.6 min on 16 vCPUs (AMD EPYC)."]}}